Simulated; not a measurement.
{"material": "Pm-3m TiIr₃(100) on F-43m ScNiBi(100)", "family": "metals on semiconductors and insulators", "design": {"substrate": "ScNiBi", "film": "TiIr3", "fit": 1}, "method": "One abrupt interface between two stoichiometric slabs in vacuum, at 0 K, with the film strained to the substrate. Indices are on the axes of each space group's standard setting. Each crystal was relaxed beforehand in r²SCAN+rVV10 in VASP. The learned potential PET-MAD ranked its faces and endings, and with D3 chose the arrangement, and but for magnetic metals and some other magnets set the film's thinning and inner displacements and each slab's far face, which DFT holds as they are. r²SCAN+rVV10 in our DFT code (PAW, 480 eV, dipole correction) relaxed up to 6 Å on each side of the interface, and the same atoms of each slab alone, for up to three pairs of endings. The values are those of the pair with the highest work of separation less the cost of its two cuts, which is the potential's less what the bare slabs gain in DFT. Band edges are those of the unstrained bulk crystals in HSE06, plus any spin–orbit shift from r²SCAN in VASP, lined up by the atoms' potentials in each slab's middle, and followed to the interface along any field there.", "check_against_measurements": {"summary": "The barriers were compared with published measurements on 249 pairs, whatever face was measured and with a pair's two barriers related by its measured gap, and were 0.45 eV off for electrons and 0.53 for holes (root mean square), with the largest misses on wide gaps. Their differences between two substrates under one metal beat predicting none, though for electrons only narrowly without the gaps of over 5 eV, but those between two metals on one substrate didn't: they were 0.44 eV off against 0.38, though 70% of those measured at 0.2 eV or more had the right sign. The works were compared with those of 62 pairs, mostly from liquid drops on ceramics or glass and then raised by 28% (the median by which the solid metals' calculated surface energies exceed their liquids' measured surface tensions), and were 0.76 J/m² too high on average, most of all on nitrides, SiC and diamond, and their differences were worse than predicting none (1.04 against 0.54 J/m²). The dipole is unchecked. Where two metals' barriers were calculated to differ by 0.65 eV or more, the measured difference was typically a third of that, so a ranking of metals is the calculation's, and may not hold in real contacts. The 25 electron barriers that were calculated at 0.6 eV or less, with 1.5 eV or more for holes, were 0.5 eV too low on average. About a fifth of the library was added after this comparison: most of its magnets, ordered alloys and semimetals, every crystal of over 24 atoms, and those with Pr, Nd or a noble gas. Eleven electron barriers with those metals, seven of them Cr's, were then 0.77 eV off, or 0.43 without Cr on BN, which was 2.2 eV too low. Three more were stopped unfinished.", "properties": {"electron barrier": {"bar": "missed, with an error in a change of substrate of 0.63 eV, against a bar of 0.40 and 1.31 for predicting no change", "least_change_taken_as_resolved": "0.65 eV"}, "hole barrier": {"bar": "missed, with an error in a change of substrate of 0.80 eV, against a bar of 0.40 and 1.71 for predicting no change", "least_change_taken_as_resolved": "0.8 eV"}}, "failed": {"a barrier's change between two metals on one substrate": "an error of 0.44 eV, against a bar of 0.40 and 0.38 for predicting no change", "work of separation": "an error in a change of 1.04 J/m², against a bar of 0.45 and 0.54 for predicting no change"}}, "known_limit": "Against measurements of liquid metals on crystals with a gap, this method's works of separation did worse than predicting no change. They are those of ideal, clean faces, and can be many times the measured ones, above all on diamond, SiC and nitrides. Our DFT code often warns that a k-mesh, which is shifted off Γ, lacks the crystal's symmetry. For 107 bulk crystals with that warning, the HSE06 gaps were within 0.1 eV of VASP's. Its effect on the slabs is untested.", "warnings": ["Spin–orbit coupling may close or invert ScNiBi's gap, which these edges don't allow for, so they may be out by a few tenths of an eV.", "Nothing tests how far the two crystals would react in time, or whether this interface could be grown. Other faces, endings or oxygen contents can give very different values."], "caution": "Some of these results are doubtful; see the notes after them.", "substrate": {"formula": "ScNiBi", "space_group": "F-43m", "lattice_lengths_A": [6.195, 6.195, 6.195], "face": "(100)", "cells_in_the_ending": 2, "outer_planes_before_relaxing": "Ni, Sc₂Bi₂ at 1.5 Å", "on_the_relaxed_bare_face": "each element's outermost atom lies at a depth of 0.0 Å for Ni, 1.0 Å for Bi and 1.3 Å for Sc", "hse06_gap_eV": 0.2, "r2scan_rvv10_gap_without_spin_orbit_coupling_eV": 0.26, "spin_orbit_coupling_included": true, "bare_ionisation_energy_eV": 3.69, "bare_electron_affinity_eV": 3.49}, "film": {"formula": "TiIr3", "space_group": "Pm-3m", "lattice_lengths_A": [3.841, 3.841, 3.841], "face": "(100)", "cells_in_the_ending": 1, "outer_planes_before_relaxing": "Ir₂, TiIr at 1.9 Å", "on_the_relaxed_bare_face": "each element's outermost atom lies at a depth of 0.0 Å for Ir and 1.7 Å for Ti", "note": "The lattice lengths are the unstrained crystal's, and the bare levels the strained film's.", "bare_work_function_eV": 5.17}, "fit": "5 cells of TiIr₃(100) on 4 of ScNiBi(100), with [02-1] along [01-1], in 76.8 Å² and 156 atoms; the film is strained by +2.0% and +2.0% in the plane and −1.7% along its normal", "values": {"electron_barrier_eV": 0.34, "hole_barrier_eV": -0.14, "work_of_separation_J_per_m2": 3.56, "shortest_distance_across_A": 2.44, "interface_dipole_eV": 1.34}, "standard_errors": {"electron_barrier_eV": 0.2, "hole_barrier_eV": 0.2, "interface_dipole_eV": 0.2}, "definitions": {"electron_barrier_eV": "The substrate's conduction edge less the Fermi level.", "hole_barrier_eV": "The Fermi level less the substrate's valence edge.", "work_of_separation_J_per_m2": "The energy to part the interface into two relaxed slabs, with the film still strained.", "shortest_distance_across_A": "The shortest distance between an atom of the substrate and one of the film.", "interface_dipole_eV": "How far joining raises the film's levels against the substrate's, from where a common vacuum level puts them.", "standard_errors": "Rough allowances for tied endings, a field in a slab, charge in r²SCAN's bands or a semimetal's gap on the k-mesh. They aren't statistical, and leave out the method's own error."}, "search": ["the learned potential PET-MAD, with D3's dispersion, relaxed 32 placings of 2 pairs of endings, and has a work of separation of 3.75 J/m² for this one", "ScNiBi(100) is made neutral by a partly filled outer plane, and ends, before relaxing and in 2 cells of its face, in Ni, Sc₂Bi₂ at 1.5 Å", "TiIr₃ ends, before relaxing and in one cell of its face, in Ir₂, TiIr at 1.9 Å"], "other_endings": ["in the same DFT with TiIr₃ ending in TiIr, Ir₂ at 1.9 Å, which ranks 0.21 J/m² behind: electron barrier 0.29 eV, hole barrier −0.08 eV, dipole +1.28 eV and work of separation 3.30 J/m², with a bare work function of 5.06 eV for TiIr₃ and Ir–Ni nearest across (its joined cell's furthest atom, of Ni, moved 0.42 Å; less sure, for charge in r²SCAN's own bands and a negative barrier)"], "bonding": "shortest distance across 2.44 Å (Ir–Ni, the film's atom first); contacts within 1.17 times their covalent radii and 0.7 Å of both atoms' shortest: Ir–Ni 10.4 per nm² at 2.44–2.52 Å, Ir–Sc 10.4 per nm² at 2.64–3.09 Å, Ir–Bi 7.8 per nm² at 2.85–3.31 Å", "structure": {"cell_A": [[0.0, 8.761, 0.0], [-8.761, 0.0, 0.0], [0.0, 0.0, 48.0]], "symbols": "Ni Sc Bi Sc Bi Ni Ni Sc Bi Sc Bi Ni Ni Sc Bi Sc Bi Ni Ni Sc Bi Sc Bi Ni Ni Sc Bi Sc Bi Ni Ni Sc Bi Sc Bi Ni Ni Sc Bi Sc Bi Ni Ni Sc Bi Sc Bi Ni Ni Sc Bi Sc Bi Ni Ni Sc Bi Sc Bi Ni Ni Sc Bi Sc Bi Ni Ni Sc Bi Sc Bi Ni Ni Sc Bi Sc Bi Ni Ni Sc Bi Sc Bi Ni Ni Sc Bi Sc Bi Ni Ni Sc Bi Sc Bi Ni Ti Ir Ir Ir Ti Ir Ir Ir Ti Ir Ir Ir Ti Ir Ir Ir Ti Ir Ir Ir Ti Ir Ir Ir Ti Ir Ir Ir Ti Ir Ir Ir Ti Ir Ir Ir Ti Ir Ir Ir Ti Ir Ir Ir Ti Ir Ir Ir Ti Ir Ir Ir Ti Ir Ir Ir Ti Ir Ir Ir", "substrate_atoms": 96, "positions_from_the_learned_potential_A": [[-6.58, 4.38, 6.62], [-6.57, 2.29, 7.92], [-0.14, 4.39, 7.66], [-6.57, 6.49, 7.92], [-4.25, 4.39, 7.66], [-0.0, 2.19, 9.36], [-0.0, 6.58, 9.36], [-4.38, 4.38, 10.85], [-2.19, 2.19, 10.92], [-0.0, 4.38, 10.85], [-2.19, 6.57, 10.92], [-6.57, 4.38, 12.43], [-2.19, 4.38, 12.43], [-2.19, 6.57, 13.98], [-8.76, 4.38, 13.98], [-2.19, 2.19, 13.98], [-0.0, 8.76, 13.98], [0.0, 2.19, 15.53], [0.0, 6.57, 15.53], [-4.38, 4.38, 17.08], [-6.57, 6.57, 17.08], [0.0, 4.38, 17.08], [-6.57, 2.19, 17.08], [-6.57, 4.38, 18.63], [-2.19, 4.38, 18.63], [-6.57, 2.19, 20.18], [-0.0, 4.38, 20.18], [-6.57, 6.57, 20.18], [-4.38, 4.38, 20.18], [0.0, 2.19, 21.73], [-8.76, 6.57, 21.73], [-4.38, 4.38, 23.27], [-6.57, 6.57, 23.27], [0.0, 4.38, 23.27], [-6.57, 2.19, 23.27], [-6.57, 4.38, 24.82], [-2.19, 4.38, 24.82], [-2.19, 6.58, 26.32], [-0.01, 4.38, 26.39], [-2.19, 2.18, 26.31], [-8.76, 0.0, 26.4], [-0.0, 2.2, 27.85], [-8.75, 6.57, 27.85], [-0.15, 0.14, 29.74], [-6.6, 6.55, 29.35], [-8.62, 4.28, 29.67], [-6.54, 2.21, 29.36], [-2.19, 4.37, 30.55], [-2.2, 0.0, 6.62], [-2.19, 6.67, 7.92], [-4.52, 0.01, 7.66], [-2.19, 2.11, 7.92], [-8.63, 0.01, 7.66], [-4.38, 6.58, 9.36], [-4.38, 2.2, 9.36], [-0.0, 0.0, 10.85], [-6.57, 6.57, 10.92], [-4.38, 0.0, 10.85], [-6.57, 2.19, 10.92], [-2.19, 8.76, 12.43], [-6.57, 8.76, 12.43], [-6.57, 2.19, 13.98], [-4.38, 8.76, 13.98], [-6.57, 6.57, 13.98], [-4.38, 4.38, 13.98], [-4.38, 6.57, 15.53], [-4.38, 2.19, 15.53], [0.0, 0.0, 17.08], [-2.19, 2.19, 17.08], [-4.38, 0.0, 17.08], [-2.19, 6.57, 17.08], [-2.19, 0.0, 18.63], [-6.57, 0.0, 18.63], [-2.19, 6.57, 20.18], [-4.38, 8.76, 20.18], [-2.19, 2.19, 20.18], [-0.0, 8.76, 20.18], [-4.38, 6.57, 21.73], [-4.38, 2.19, 21.73], [0.0, 0.0, 23.27], [-2.19, 2.19, 23.27], [-4.38, 0.0, 23.27], [-2.19, 6.57, 23.27], [-2.19, 8.76, 24.82], [-6.57, 0.0, 24.82], [-6.58, 2.2, 26.32], [-4.38, 8.76, 26.4], [-6.56, 6.57, 26.31], [-4.38, 4.38, 26.4], [-4.37, 6.57, 27.86], [-4.39, 2.19, 27.85], [-4.52, 4.48, 29.68], [-2.25, 2.16, 29.36], [-4.23, 8.62, 29.74], [-2.12, 6.6, 29.37], [-6.57, 8.76, 30.58], [-2.2, 4.38, 41.28], [-8.32, 3.49, 41.38], [-0.44, 5.25, 39.53], [-1.32, 2.62, 39.53], [-2.2, 4.37, 37.56], [-8.33, 3.5, 37.63], [-0.45, 5.27, 35.73], [-1.31, 2.62, 35.75], [-2.2, 4.37, 33.82], [-8.35, 3.51, 33.83], [-0.42, 5.27, 32.1], [-1.26, 2.61, 32.01], [-7.45, 6.13, 41.28], [-4.82, 5.25, 41.38], [-5.7, 7.0, 39.53], [-6.57, 4.37, 39.53], [-7.46, 6.13, 37.56], [-4.82, 5.25, 37.63], [-5.71, 7.01, 35.73], [-6.58, 4.37, 35.76], [-7.37, 6.08, 33.83], [-4.81, 5.23, 33.83], [-5.67, 6.96, 32.0], [-6.58, 4.37, 31.92], [-0.44, 0.87, 41.28], [-6.57, 8.75, 41.38], [-7.45, 1.74, 39.53], [-8.33, 7.88, 39.53], [-0.45, 0.87, 37.56], [-6.58, 8.75, 37.63], [-7.45, 1.74, 35.73], [-8.33, 7.87, 35.72], [-0.43, 0.83, 33.81], [-6.58, 8.75, 33.79], [-7.48, 1.78, 32.0], [-8.37, 7.82, 32.08], [-5.7, 2.62, 41.28], [-3.07, 1.74, 41.38], [-3.95, 3.5, 39.53], [-4.82, 0.87, 39.53], [-5.71, 2.62, 37.56], [-3.07, 1.74, 37.63], [-3.94, 3.48, 35.73], [-4.82, 0.87, 35.72], [-5.79, 2.67, 33.83], [-2.98, 1.69, 33.81], [-3.97, 3.47, 32.1], [-4.78, 0.93, 32.08], [-3.95, 7.88, 41.28], [-1.32, 7.0, 41.38], [-2.2, 8.75, 39.53], [-3.07, 6.12, 39.53], [-3.95, 7.88, 37.56], [-1.32, 7.0, 37.63], [-2.2, 8.75, 35.76], [-3.09, 6.12, 35.75], [-3.96, 7.92, 33.81], [-1.41, 7.05, 33.81], [-2.2, 8.75, 31.87], [-3.13, 6.13, 32.01]], "relaxed_positions_A": [[-6.58, 4.38, 6.62], [-6.57, 2.29, 7.92], [-0.14, 4.39, 7.66], [-6.57, 6.49, 7.92], [-4.25, 4.39, 7.66], [-0.0, 2.19, 9.36], [-0.0, 6.58, 9.36], [-4.38, 4.38, 10.85], [-2.19, 2.19, 10.92], [-0.0, 4.38, 10.85], [-2.19, 6.57, 10.92], [-6.57, 4.38, 12.43], [-2.19, 4.38, 12.43], [-2.19, 6.57, 13.98], [-8.76, 4.38, 13.98], [-2.19, 2.19, 13.98], [0.0, 8.76, 13.98], [0.0, 2.19, 15.53], [0.0, 6.57, 15.53], [-4.38, 4.38, 17.08], [-6.57, 6.57, 17.08], [0.0, 4.38, 17.08], [-6.57, 2.19, 17.08], [-6.57, 4.38, 18.63], [-2.19, 4.38, 18.63], [-6.57, 2.19, 20.18], [0.0, 4.38, 20.18], [-6.57, 6.57, 20.18], [-4.38, 4.38, 20.18], [0.0, 2.19, 21.73], [-8.76, 6.57, 21.73], [-4.38, 4.38, 23.27], [-6.57, 6.57, 23.27], [0.0, 4.38, 23.27], [-6.57, 2.19, 23.27], [-6.57, 4.38, 24.82], [-2.19, 4.38, 24.82], [-2.19, 6.58, 26.33], [-0.01, 4.39, 26.4], [-2.19, 2.18, 26.33], [-8.75, -0.0, 26.4], [-0.01, 2.19, 27.89], [-8.76, 6.57, 27.89], [-0.12, 0.14, 29.74], [-6.6, 6.57, 29.35], [-8.62, 4.28, 29.66], [-6.54, 2.19, 29.36], [-2.19, 4.38, 30.55], [-2.2, 0.0, 6.62], [-2.19, 6.67, 7.92], [-4.52, 0.01, 7.66], [-2.19, 2.11, 7.92], [-8.63, 0.01, 7.66], [-4.38, 6.58, 9.36], [-4.38, 2.2, 9.36], [-0.0, 0.0, 10.85], [-6.57, 6.57, 10.92], [-4.38, 0.0, 10.85], [-6.57, 2.19, 10.92], [-2.19, 8.76, 12.43], [-6.57, 8.76, 12.43], [-6.57, 2.19, 13.98], [-4.38, 8.76, 13.98], [-6.57, 6.57, 13.98], [-4.38, 4.38, 13.98], [-4.38, 6.57, 15.53], [-4.38, 2.19, 15.53], [0.0, 0.0, 17.08], [-2.19, 2.19, 17.08], [-4.38, 0.0, 17.08], [-2.19, 6.57, 17.08], [-2.19, 0.0, 18.63], [-6.57, 0.0, 18.63], [-2.19, 6.57, 20.18], [-4.38, 8.76, 20.18], [-2.19, 2.19, 20.18], [0.0, 8.76, 20.18], [-4.38, 6.57, 21.73], [-4.38, 2.19, 21.73], [0.0, 0.0, 23.27], [-2.19, 2.19, 23.27], [-4.38, 0.0, 23.27], [-2.19, 6.57, 23.27], [-2.19, 8.76, 24.82], [-6.57, 0.0, 24.82], [-6.58, 2.2, 26.33], [-4.39, 8.76, 26.4], [-6.56, 6.57, 26.33], [-4.37, 4.38, 26.4], [-4.36, 6.57, 27.89], [-4.39, 2.19, 27.89], [-4.52, 4.48, 29.66], [-2.26, 2.16, 29.39], [-4.26, 8.62, 29.73], [-2.13, 6.6, 29.39], [-6.57, 8.76, 30.62], [-2.19, 4.38, 41.3], [-8.32, 3.49, 41.4], [-0.44, 5.25, 39.55], [-1.31, 2.62, 39.56], [-2.2, 4.37, 37.59], [-8.33, 3.5, 37.65], [-0.45, 5.26, 35.77], [-1.31, 2.63, 35.78], [-2.19, 4.37, 33.88], [-8.31, 3.5, 33.86], [-0.44, 5.25, 32.14], [-1.26, 2.64, 32.05], [-7.45, 6.13, 41.3], [-4.82, 5.25, 41.4], [-5.7, 7.0, 39.55], [-6.57, 4.37, 39.56], [-7.45, 6.13, 37.59], [-4.82, 5.25, 37.65], [-5.7, 7.0, 35.77], [-6.57, 4.37, 35.79], [-7.4, 6.09, 33.88], [-4.84, 5.24, 33.86], [-5.69, 6.96, 32.03], [-6.57, 4.37, 31.97], [-0.44, 0.87, 41.3], [-6.57, 8.75, 41.4], [-7.45, 1.74, 39.55], [-8.32, 7.88, 39.56], [-0.44, 0.87, 37.59], [-6.57, 8.75, 37.65], [-7.45, 1.74, 35.77], [-8.33, 7.87, 35.75], [-0.41, 0.84, 33.86], [-6.57, 8.75, 33.83], [-7.46, 1.79, 32.03], [-8.37, 7.82, 32.09], [-5.7, 2.62, 41.3], [-3.06, 1.74, 41.4], [-3.94, 3.49, 39.55], [-4.82, 0.87, 39.56], [-5.7, 2.62, 37.59], [-3.07, 1.74, 37.65], [-3.94, 3.48, 35.77], [-4.82, 0.87, 35.75], [-5.75, 2.65, 33.89], [-2.98, 1.69, 33.84], [-3.95, 3.5, 32.13], [-4.78, 0.92, 32.1], [-3.95, 7.88, 41.3], [-1.31, 7.0, 41.4], [-2.19, 8.75, 39.55], [-3.07, 6.12, 39.56], [-3.95, 7.88, 37.59], [-1.32, 7.0, 37.65], [-2.19, 8.75, 35.78], [-3.08, 6.12, 35.78], [-3.97, 7.9, 33.86], [-1.41, 7.06, 33.84], [-2.19, 8.75, 31.89], [-3.13, 6.11, 32.05]], "largest_force_eV_per_A": 0.024}, "notes_on_the_results": {"warnings": ["ScNiBi's bare levels, and so the dipole, are those of its partly filled plane, and may be far from a real surface's. So may the line-up, where the crystals hardly bond.", "The Fermi level has reached r²SCAN's own valence band, whose carriers hold it back, so the barriers are less sure. The edges are read just behind the relaxed atoms.", "A negative barrier's size isn't reliable, since the edges were corrected after the charge had settled, and the k-mesh misses the band's extremum. It means that there is little or no barrier, and that the other is about the gap."]}, "run_times": ["structure search with the learned potential PET-MAD and D3 (156 atoms): 178 s on 16 vCPUs (Intel Xeon).", "r²SCAN+rVV10 potentials and edges of a bulk crystal in our DFT code (3 atoms): 10 s on 16 vCPUs (AMD EPYC).", "HSE06 band edges of a bulk crystal in our DFT code (3 atoms): 7 s on 16 vCPUs (AMD EPYC).", "r²SCAN+rVV10 relaxation of a slab in our DFT code, 5 runs (60 to 156 atoms): 40 to 808 s each on 16 vCPUs (AMD EPYC, Intel Xeon).", "r²SCAN+rVV10 single point of a slab in our DFT code, 2 runs (156 atoms): 268 to 401 s each on 60 vCPUs (Intel Xeon).", "r²SCAN+rVV10 single point of a slab in our DFT code, 3 runs (60 to 96 atoms): 62 to 223 s each on 16 vCPUs (AMD EPYC, Intel Xeon)."]}